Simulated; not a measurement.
{"property": "nucleation of a metal on a surface: a small cluster, flat against heaped", "metal": "Ir", "atoms": 4, "substrate": "Ir(111)", "series": ["Ir clusters on Ir(111), by the number of atoms", "Clusters of 4 atoms on Ir(111), by the metal", "Clusters of 4 Ir atoms, by the substrate"], "slab": "The slab was cut from the bulk crystal, and its lowest 32 atoms are held. Its cell has 64 atoms.", "method": "Plane-wave PAW DFT, with a dipole correction, a 3×3 k-mesh and 0.15 eV of Gaussian smearing, from which the energies are extrapolated to none. r²SCAN+rVV10 (cutoff 570 eV) chose the structures. RPBE (420 eV) and PBEsol (420 eV) relaxed those again wherever they give a value, with no wider search. Each of these has its own lattice constant. In the DFT code each final energy had a search for lower electronic states with collinear spins, which doesn't try every magnetic order. There is no spin–orbit, zero-point or thermal term, and no vibrations were calculated. The free atom is in each method's lowest state, which needn't be the real atom's.", "search": "The learned potentials PET-MAD-S v1.6.0 and PET-OMat-S v1.0.0 (with D3) relaxed 200 random, grown and altered starts, and any that split or came within 4.3 Å of its periodic image was dropped. r²SCAN+rVV10 at 450 eV on a 2×2 k-mesh shifted off Γ began to relax 15 of their low structures, and went on with 6, of which 4 had the full settings. A potential also chose some of the relaxations' steps, but every structure here ends on DFT's own forces (at most 0.06 eV/Å, or 0.08 in the other relaxed methods).", "definitions": "A cluster is heaped if an atom sits on top of others, or stands over 1.2 Å above one and clearly further from the slab, so an upright one counts. Any other is called flat, and can be tilted, puckered or even three-dimensional. Either may be a saddle. One under which a bond of the slab has parted counts apart, as reacted. Reactions, alloying and defects weren't searched for. But for their difference, the energies are of the lower of flat and heaped, and a positive binding is a gain.", "known_errors": "This method missed our own marks against measurements. In r²SCAN+rVV10, dimers' binding on metals had a median error of 47% (0.09 eV; always guessing the measured median gives 34%), too strong in 6 of 14, with the right sign in 10 of 11 changes over 0.1 eV. Lone atoms' binding, nearly all on metals, had a median error of 26% (0.53 eV; always guessing the measured median gives 15%), too strong in 21 of 26, with the right sign in 48 of 62 changes over 0.1 eV. Whether the flat cluster of six is the lower gave the observed wetting in 50 of 59 pairs, and wrongly said 'wets' in 9 and 'does not wet' in 0, while guessing that metals alone are wetted gets 50. No nitride, silica or passivated face was among these. A search of twice the effort from another seed, on 25 random pairs of this sort, ended over 0.1 eV lower for 8 of 129 structures and as much higher for 1 (by at most 1.2 eV, or 11% of that one's binding against free atoms). It found 6 forms that the first hadn't, and missed 3. With a denser mesh (and a metal one layer thicker) or a wider sheet, the binding per atom of 12 clusters of four against free atoms moved by at most 0.09 eV (2%). Heaped less flat moved by at most 0.11 eV (10% of its mean size), but for one case whose new search missed the lowest heap, by 2.0 eV.", "doubts": ["Some of these results are doubtful; see the notes after them."], "energies_eV": {"heaped less flat, for the whole cluster (positive if flat is lower)": {"r²SCAN+rVV10": 0.63, "RPBE": 0.17, "PBEsol": 0.44}, "binding per atom, against lone adatoms": {"r²SCAN+rVV10": 0.74, "RPBE": 0.59, "PBEsol": 0.78}, "binding of the last atom, against a lone adatom": {"r²SCAN+rVV10": 1.0, "RPBE": 0.62, "PBEsol": 1.02}, "energy per atom over the bulk metal": {"r²SCAN+rVV10": 1.42, "RPBE": 1.22, "PBEsol": 1.47}, "binding per atom, against free atoms": {"r²SCAN+rVV10": 6.16, "RPBE": 5.31, "PBEsol": 6.91}, "binding against two clusters, of 2 and 2 atoms": {"r²SCAN+rVV10": 1.42, "RPBE": 1.01, "PBEsol": 1.39}}, "agreement_on_the_sign": {"heaped less flat, for the whole cluster (positive if flat is lower)": "all 3 methods agree", "binding per atom, against lone adatoms": "all 3 methods agree"}, "structures_in_r²SCAN+rVV10": {"surface_cell_ang": [[10.84, 0.0], [5.42, 9.39]], "flat": {"shape": "planar", "raised_atoms": 0, "distances_between_neighbours_ang": [2.56, 2.56, 2.57, 2.57, 2.58], "each_atom's_nearest_in_the_slab_ang": ["Ir 2.56, Ir 2.60, Ir 2.60", "Ir 2.58, Ir 2.60, Ir 2.63", "Ir 2.54, Ir 2.54, Ir 2.64", "Ir 2.58, Ir 2.60, Ir 2.63"], "heights_over_the_clean_slab's_highest_atom_but_H_ang": [2.08, 2.08, 2.06, 2.08], "largest_move_of_a_slab_atom_but_H_ang": 0.12, "bader_charge_e": -0.12, "atoms'_Hirshfeld_moments_muB": [0.9, 0.9, 0.8, 0.9], "moment_of_the_cell_muB": 4.3, "work_function_eV": 4.99, "binding_within_the_cluster_lifted_off_and_frozen_eV": 11.96, "binding_of_that_frozen_cluster_to_the_slab_eV": 12.67, "distance_to_its_periodic_image_ang": 7.3, "atoms_from_its_middle_ang": ["Ir 0.00 -2.22 0.01", "Ir 1.29 0.00 0.00", "Ir 0.00 2.22 -0.01", "Ir -1.29 0.00 0.00"], "nearest_slab_atoms_ang": ["Ir -1.45 1.67 -2.02", "Ir 1.45 1.67 -2.02", "Ir 0.00 -0.76 -2.10", "Ir 1.39 -3.11 -2.01", "Ir -1.38 -3.11 -2.01", "Ir -2.77 -0.73 -2.01", "Ir 2.77 -0.73 -2.01", "Ir 0.00 3.97 -1.99"]}, "heaped": {"shape": "three-dimensional", "raised_atoms": 1, "distances_between_neighbours_ang": [2.45, 2.45, 2.45, 2.62, 2.62, 2.62], "each_atom's_nearest_in_the_slab_ang": ["Ir 2.55, Ir 2.55, Ir 2.59", "Ir 2.55, Ir 2.55, Ir 2.59", "Ir 2.55, Ir 2.55, Ir 2.59", "Ir 4.03"], "heights_over_the_clean_slab's_highest_atom_but_H_ang": [2.04, 2.04, 2.04, 3.97], "largest_move_of_a_slab_atom_but_H_ang": 0.1, "bader_charge_e": 0.01, "atoms'_Hirshfeld_moments_muB": [0.0, 0.0, 0.0, 0.0], "moment_of_the_cell_muB": 0.0, "work_function_eV": 4.78, "binding_within_the_cluster_lifted_off_and_frozen_eV": 11.56, "binding_of_that_frozen_cluster_to_the_slab_eV": 12.43, "distance_to_its_periodic_image_ang": 8.2, "atoms_from_its_middle_ang": ["Ir 1.31 0.76 -0.48", "Ir -1.31 0.76 -0.48", "Ir 0.00 -1.51 -0.48", "Ir 0.00 0.00 1.44"], "nearest_slab_atoms_ang": ["Ir -1.38 -2.39 -2.43", "Ir -2.76 0.00 -2.43", "Ir -1.38 2.39 -2.43", "Ir 1.38 -2.40 -2.43", "Ir 1.38 2.39 -2.43", "Ir 2.76 0.00 -2.43", "Ir 0.00 0.00 -2.59"]}}, "lone_adatom": {"binding_against_the_free_atom_eV": {"r²SCAN+rVV10": 5.42, "RPBE": 4.72, "PBEsol": 6.13}, "in_r²SCAN+rVV10": {"each_atom's_nearest_in_the_slab_ang": ["Ir 2.44, Ir 2.44, Ir 2.44"], "heights_over_the_clean_slab's_highest_atom_but_H_ang": [1.83], "largest_move_of_a_slab_atom_but_H_ang": 0.15, "bader_charge_e": -0.06, "atoms'_Hirshfeld_moments_muB": [0.9], "moment_of_the_cell_muB": 1.5, "work_function_eV": 5.1}}, "free_atom's_unpaired_electrons": {"r²SCAN+rVV10": 3.0, "RPBE": 3.0, "PBEsol": 3.0}, "bulk_metal_cohesive_energy_eV": {"r²SCAN+rVV10": 7.58, "RPBE": 6.53, "PBEsol": 8.38}, "clean_slab_in_r²SCAN+rVV10": {"work_function_eV": 5.57}, "other_runs": "Those of the lone adatom, the clean slab and the other references are in this pair's record of two atoms, and each smaller cluster's in its own.", "notes_on_the_results": {"doubts": ["With 4 Ir a learned potential gave a lower structure that came too near its periodic image, such as an endless chain, so a larger cell may hold a lower and longer shape."]}, "run_times": ["search for a cluster's structures on the learned potential PET-MAD-S v1.6.0 (68 atoms): 451 s on 8 vCPUs (AMD EPYC).", "search for a cluster's structures on the learned potential PET-OMat-S v1.0.0 (68 atoms): 286 s on 8 vCPUs (AMD EPYC).", "r²SCAN+rVV10 points of a first look at a cluster (first steps chosen on PET-MAD-S v1.6.0, corrected to them), in the DFT code, 11 runs (68 atoms): 228 to 769 s each on 8 vCPUs (AMD EPYC, Intel Xeon).", "r²SCAN+rVV10 points of a first look at a cluster (first steps chosen on PET-OMat-S v1.0.0, corrected to them), in the DFT code, 4 runs (68 atoms): 208 to 421 s each on 8 vCPUs (AMD EPYC, Intel Xeon).", "r²SCAN+rVV10 points that relax a cluster, with the search for lower states (first steps chosen on PET-MAD-S v1.6.0, corrected to them), in the DFT code, 4 runs (68 atoms): 841 to 3,157 s each on 16 vCPUs (AMD EPYC, Intel Xeon).", "RPBE points that relax a cluster, with the search for lower states (first steps chosen on PET-MAD-S v1.6.0, corrected to them), in the DFT code, 2 runs (68 atoms): 392 to 740 s each on 16 vCPUs (AMD EPYC).", "PBEsol points that relax a cluster, with the search for lower states (first steps chosen on PET-MAD-S v1.6.0, corrected to them), in the DFT code, 2 runs (68 atoms): 209 to 384 s each on 16 vCPUs (AMD EPYC).", "r²SCAN+rVV10 single points of a cluster lifted off its slab, with the search for lower states, in the DFT code, 2 runs (4 atoms): 507 to 644 s each on 8 vCPUs (AMD EPYC, Intel Xeon)."]}